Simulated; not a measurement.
{"subject": "Diffusion of S along the Σ9 (221)[1-10] symmetric tilt boundary of Cu (fcc)", "series": ["Solutes and the host's own atoms diffusing along the Σ9 (221)[1-10] symmetric tilt boundary of Cu (fcc), in which the moving element changes", "Diffusion of S along grain boundaries of Cu (fcc), in which the boundary changes", "Diffusion of S along the Σ9 (221)[1-10] symmetric tilt boundary of metals, in which the host changes"], "method": "Plane-wave PAW r²SCAN, at a cutoff of 450 eV, with no spin–orbit coupling, zero-point energy, tunnelling or entropy. The periodic cell has 160 sites and one defect, 9.1 Å from its images. Its size is fixed, as are the atoms at its second boundary, 12.2 Å away. The perfect crystal's cell has 108 sites, and meshes that are about as dense. A learned potential proposed the defect's forms and the hops between them, some of several atoms at once, within about 4.5 Å of the boundary. An optimiser of ours then relaxed on r²SCAN's forces the forms that might be lowest, and the forms and saddles of the lowest routes, aiming at 0.03 eV/Å, on 5 k-points and with a Gaussian smearing of 0.25 eV. Those runs had no spin. It passed by those of the host's hops that the potential, corrected by the case's DFT results, put about 0.3 eV or more under their route's top. Each relaxed hop was traced from end to end, in steps that move no atom by more than about 1 Å, so a short one may have no points but its ends and its top. No frequencies were calculated. Each energy is a single point on 31 k-points, with a search for lower electronic states, extrapolated from a smearing of 0.15 eV. There the program solves a few k-points and interpolates to the rest, and the search's trials take a coarser mesh. The other methods are such single points on r²SCAN's deciding structures, on 31 k-points, scaled to their own volume of Cu: PBEsol (360 eV, lengths × 0.9964) and RPBE (360 eV, lengths × 1.0269). Lengths, charges and moments are r²SCAN's. A route is a chain of hops that carries S on without end, at least partly along the named direction, and its migration barrier is its highest point over that defect's lowest form. A guest and its vacancy or extra atom travel together, within about half the cell's width, so routes on which they part are left out. Each activation energy counts from the lowest state in its own cell, so where the boundary binds the mover it can have a higher one than the crystal and still carry more. An activation energy adds the cost of forming that defect from the lowest state of S in the same cell, with the host's atoms taken from or given to the perfect crystal.", "known_errors": "In random cases without a gap, a second search, twice as hard and on another potential, changed the easiest direction's value by 0.03 eV on average (2% of the mean value), and by over 0.1 eV in 4 of 32, and the other direction's by 0.02 eV on average (1% of the mean value), and by over 0.1 eV in 3 of 32. In tests, mostly of metals' grain boundaries, a new search in a cell of about twice the area changed the easiest direction's value by 0.15 eV on average (8% of the mean value), and by over 0.1 eV in 7 of 12, and the other direction's by 0.13 eV on average (6% of the mean value), and by over 0.1 eV in 3 of 11. One ordered boundary or interface at 0 K isn't a real one, which is more disordered and has many routes.", "lab_check": "This sort missed its lab check, of activation energies in metals. Differences between guests in one metal were off by 0.41 eV, or 148% of their measured size. Differences between metals' self-diffusion were off by 0.50 eV, or 54% of their measured size. Most guests' measurements are of the triple product, which includes segregation, and were compared with the route's top over the guest in the perfect crystal. The median of three of our higher-energy boundaries stood for a polycrystal. Each was taken in its easiest direction, though a real polycrystal needs the harder ones too.", "clean_boundary": {"method": "r²SCAN", "crystal": "fcc", "sigma": 9, "disorientation_deg": 38.94, "energy_J_m2": 0.876, "excess_volume_A": 0.25, "work_of_separation_J_m2": 2.66, "roomiest_hole_radius_A": 1.96, "roomiest_hole_radius_in_the_bulk_A": 1.79, "repeat_in_coincidence_cells": 1, "found_by": "A search of 1,177 trials on interatomic potentials, ranked by the learned PET-MAD, varied the grains' slide, the boundary's number of atoms and its repeat, at the crystal's composition. r²SCAN relaxed the lowest candidates, and this is the lowest of those that ended soundly, or the simplest that ties with it."}, "doubts": ["Some of these results are doubtful; see the notes after them."], "in_the_perfect_crystal": [{"defect": "S on a site", "searched": {"PET-MAD": {"starts": 5, "forms": 1}, "r²SCAN": {"forms": 1}}, "forms": [{"form": "A", "S": {"neighbours_A": {"Cu": [2.55, 2.55, 2.55, 2.56, 2.56, 2.56, 2.56, 2.56, 2.57, 2.57, 2.57, 2.57]}, "next_atom_beyond_those_A": 3.59, "Voronoi_volume_A3": 11.9, "from_the_nearest_Cu_site_A": 0.01, "Bader_charge_e": -0.75}, "over_the_lowest_form_eV": {"r²SCAN": 0.0}}], "lowest_form_over_the_lowest_state_of_S_here_eV": {"r²SCAN": 0.0, "PBEsol": 0.0, "RPBE": 0.0}}, {"defect": "S in place of Cu, with one Cu vacancy", "searched": {"PET-MAD": {"starts": 20, "forms": 5, "paths": 9}, "r²SCAN": {"forms": 1, "paths": 2}}, "forms": [{"form": "A", "S": {"neighbours_A": {"Cu": [2.4, 2.4, 2.41, 2.41, 2.55, 2.58, 2.7, 2.71, 2.72, 2.72, 2.81]}, "next_atom_beyond_those_A": 3.39, "Voronoi_volume_A3": 13.1, "from_the_nearest_Cu_site_A": 0.29, "Bader_charge_e": -0.74}, "emptiest_Cu_site_before_it_was_emptied": {"neighbours_A": {"Cu": [2.53, 2.53, 2.53, 2.53, 2.53, 2.53, 2.53, 2.53, 2.53, 2.53, 2.53, 2.53]}, "next_atom_beyond_those_A": 3.58, "Voronoi_volume_A3": 11.4}, "nearest_atom_to_that_site_now_A": 2.24, "S_to_that_A": 2.24, "over_the_lowest_form_eV": {"r²SCAN": 0.0}}], "lowest_form_over_the_lowest_state_of_S_here_eV": {"r²SCAN": 0.73, "PBEsol": 0.87, "RPBE": 0.64}, "main_hops": [{"hop": 1, "between_forms": ["A", "A"], "atoms_that_move_A": [["S", 1.96]], "S_at_the_top": {"neighbours_A": {"Cu": [2.25, 2.26, 2.29, 2.29]}, "next_atom_beyond_those_A": 2.73, "Voronoi_volume_A3": 14.4, "Bader_charge_e": -0.71}, "top_over_its_two_ends_eV": {"r²SCAN": [0.2, 0.2]}, "top_over_the_lowest_form_eV": {"r²SCAN": 0.2}}, {"hop": 2, "between_forms": ["A", "A"], "atoms_that_move_A": [["Cu", 2.5]], "Cu_at_the_top": {"neighbours_A": {"S": [2.25], "Cu": [2.34, 2.36, 2.36, 2.75, 2.75, 2.75, 2.76]}, "next_atom_beyond_those_A": 3.29, "Voronoi_volume_A3": 14.5, "Bader_charge_e": 0.2}, "top_over_its_two_ends_eV": {"r²SCAN": [0.74, 0.74]}, "top_over_the_lowest_form_eV": {"r²SCAN": 0.74}}], "lowest_route_in_any_direction": {"hops_in_a_repeat": 4, "repeat_A": 2.53, "highest_hop": 2, "migration_barrier_eV": {"r²SCAN": 0.74, "PBEsol": 0.74, "RPBE": 0.64}}}, {"defect": "S as an interstitial, or on a site beside an interstitial Cu atom", "not_calculated": "The learned potential put this defect's forms, and any routes that it found, over 1 eV above another's."}], "at_the_boundary": [{"defect": "S on a site", "searched": {"PET-MAD": {"starts": 23, "forms": 7}, "r²SCAN": {"forms": 1}}, "forms": [{"form": "A", "S": {"height_A": 0.5, "neighbours_A": {"Cu": [2.34, 2.39, 2.41, 2.48, 2.48, 2.49, 2.54, 2.55, 2.57, 2.61]}, "next_atom_beyond_those_A": 3.52, "Voronoi_volume_A3": 11.9, "from_the_nearest_Cu_site_A": 0.1, "Bader_charge_e": -0.8}, "over_the_lowest_form_eV": {"r²SCAN": 0.0}}], "lowest_form_over_the_lowest_state_of_S_here_eV": {"r²SCAN": 0.0, "PBEsol": 0.0, "RPBE": 0.0}}, {"defect": "S in place of Cu, with one Cu vacancy", "searched": {"PET-MAD": {"starts": 178, "forms": 153, "paths": 192}, "r²SCAN": {"forms": 12, "paths": 11, "further_tops_looked_at": 7}}, "forms": [{"form": "A", "S": {"height_A": 0.49, "neighbours_A": {"Cu": [2.3, 2.31, 2.38, 2.42, 2.43, 2.45, 2.47, 2.6, 2.69]}, "next_atom_beyond_those_A": 3.2, "Voronoi_volume_A3": 11.9, "from_the_nearest_Cu_site_A": 0.12, "Bader_charge_e": -0.82}, "emptiest_Cu_site_before_it_was_emptied": {"height_A": 0.54, "neighbours_A": {"Cu": [2.36, 2.45, 2.46, 2.46, 2.47, 2.47, 2.49, 2.49, 2.53, 2.53]}, "next_atom_beyond_those_A": 3.46, "Voronoi_volume_A3": 11.7}, "nearest_atom_to_that_site_now_A": 1.73, "S_to_that_A": 2.5, "host_atoms_well_off_their_sites": 1, "over_the_lowest_form_eV": {"r²SCAN": 0.0}}, {"form": "B", "S": {"height_A": 0.5, "neighbours_A": {"Cu": [2.3, 2.31, 2.38, 2.42, 2.43, 2.45, 2.47, 2.6, 2.68]}, "next_atom_beyond_those_A": 3.18, "Voronoi_volume_A3": 11.9, "from_the_nearest_Cu_site_A": 0.11, "Bader_charge_e": -0.82}, "emptiest_Cu_site_before_it_was_emptied": {"height_A": 0.54, "neighbours_A": {"Cu": [2.36, 2.45, 2.46, 2.46, 2.47, 2.47, 2.49, 2.49, 2.53, 2.53]}, "next_atom_beyond_those_A": 3.46, "Voronoi_volume_A3": 11.7}, "nearest_atom_to_that_site_now_A": 1.71, "S_to_that_A": 2.5, "host_atoms_well_off_their_sites": 1, "over_the_lowest_form_eV": {"r²SCAN": 0.0}}, {"form": "C", "S": {"height_A": 0.51, "neighbours_A": {"Cu": [2.33, 2.35, 2.36, 2.41, 2.43, 2.49, 2.53, 2.63, 2.82]}, "next_atom_beyond_those_A": 3.42, "Voronoi_volume_A3": 12.9, "from_the_nearest_Cu_site_A": 0.26, "Bader_charge_e": -0.79}, "emptiest_Cu_site_before_it_was_emptied": {"height_A": 1.05, "neighbours_A": {"Cu": [2.36, 2.46, 2.46, 2.5, 2.53, 2.53, 2.53, 2.53, 2.56, 2.56]}, "next_atom_beyond_those_A": 3.07, "Voronoi_volume_A3": 12.4}, "nearest_atom_to_that_site_now_A": 2.12, "S_to_that_A": 2.22, "over_the_lowest_form_eV": {"r²SCAN": 0.06}}, {"form": "D", "S": {"height_A": 0.01, "neighbours_A": {"Cu": [2.25, 2.26, 2.31, 2.35, 2.46, 2.6]}, "next_atom_beyond_those_A": 2.92, "Voronoi_volume_A3": 13.6, "from_the_nearest_Cu_site_A": 1.38, "Bader_charge_e": -0.72}, "emptiest_Cu_site_before_it_was_emptied": {"height_A": 0.54, "neighbours_A": {"Cu": [2.36, 2.45, 2.46, 2.46, 2.47, 2.47, 2.49, 2.49, 2.53, 2.53]}, "next_atom_beyond_those_A": 3.46, "Voronoi_volume_A3": 11.7}, "nearest_atom_to_that_site_now_A": 1.73, "S_to_that_A": 1.73, "host_atoms_well_off_their_sites": 1, "over_the_lowest_form_eV": {"r²SCAN": 0.14}}, {"form": "E", "S": {"height_A": 1.18, "neighbours_A": {"Cu": [2.34, 2.36, 2.38, 2.38, 2.39, 2.51, 2.61, 2.65, 2.68]}, "next_atom_beyond_those_A": 3.24, "Voronoi_volume_A3": 12.7, "from_the_nearest_Cu_site_A": 0.15, "Bader_charge_e": -0.76}, "emptiest_Cu_site_before_it_was_emptied": {"height_A": 0.54, "neighbours_A": {"Cu": [2.36, 2.45, 2.46, 2.46, 2.47, 2.47, 2.49, 2.49, 2.53, 2.53]}, "next_atom_beyond_those_A": 3.46, "Voronoi_volume_A3": 11.7}, "nearest_atom_to_that_site_now_A": 1.59, "S_to_that_A": 2.45, "host_atoms_well_off_their_sites": 1, "over_the_lowest_form_eV": {"r²SCAN": 0.2}}, {"form": "F", "S": {"height_A": 1.25, "neighbours_A": {"Cu": [2.25, 2.3, 2.31, 2.32, 2.32, 2.37]}, "next_atom_beyond_those_A": 2.71, "Voronoi_volume_A3": 12.3, "from_the_nearest_Cu_site_A": 0.97, "Bader_charge_e": -0.79}, "emptiest_Cu_site_before_it_was_emptied": {"height_A": 0.54, "neighbours_A": {"Cu": [2.36, 2.45, 2.46, 2.46, 2.47, 2.47, 2.49, 2.49, 2.53, 2.53]}, "next_atom_beyond_those_A": 3.46, "Voronoi_volume_A3": 11.7}, "nearest_atom_to_that_site_now_A": 1.35, "S_to_that_A": 2.81, "host_atoms_well_off_their_sites": 1, "over_the_lowest_form_eV": {"r²SCAN": 0.26}}, {"form": "G", "S": {"height_A": 1.49, "neighbours_A": {"Cu": [2.32, 2.44, 2.45, 2.46, 2.51, 2.62, 2.64, 2.67, 2.72, 2.73]}, "next_atom_beyond_those_A": 3.13, "Voronoi_volume_A3": 13.1, "from_the_nearest_Cu_site_A": 0.21, "Bader_charge_e": -0.77}, "emptiest_Cu_site_before_it_was_emptied": {"height_A": 1.05, "neighbours_A": {"Cu": [2.36, 2.46, 2.46, 2.5, 2.53, 2.53, 2.53, 2.53, 2.56, 2.56]}, "next_atom_beyond_those_A": 3.07, "Voronoi_volume_A3": 12.4}, "nearest_atom_to_that_site_now_A": 2.14, "S_to_that_A": 2.36, "over_the_lowest_form_eV": {"r²SCAN": 0.45}}], "lowest_form_over_the_lowest_state_of_S_here_eV": {"r²SCAN": 0.36, "PBEsol": 0.39, "RPBE": 0.29}, "main_hops": [{"hop": 1, "between_forms": ["one that isn't listed", "one that isn't listed"], "atoms_that_move_A": [["S", 1.51], ["Cu", 1.08], ["Cu", 0.8]], "S_at_the_top": {"height_A": 1.26, "neighbours_A": {"Cu": [2.28, 2.3, 2.32, 2.32, 2.33]}, "next_atom_beyond_those_A": 2.77, "Voronoi_volume_A3": 13.1, "Bader_charge_e": -0.75}, "top_over_the_lowest_form_eV": {"r²SCAN": 0.26}}, {"hop": 2, "between_forms": ["D", "E"], "atoms_that_move_A": [["S", 1.44]], "S_at_the_top": {"height_A": 0.83, "neighbours_A": {"Cu": [2.27, 2.34, 2.34, 2.4, 2.64, 2.66, 2.77, 2.82]}, "next_atom_beyond_those_A": 2.91, "Voronoi_volume_A3": 13.6, "Bader_charge_e": -0.71}, "top_over_its_two_ends_eV": {"r²SCAN": [0.13, 0.07]}, "top_over_the_lowest_form_eV": {"r²SCAN": 0.27}}, {"hop": 3, "between_forms": ["E", "one that isn't listed"], "atoms_that_move_A": [["Cu", 1.37]], "Cu_at_the_top": {"height_A": 0.52, "neighbours_A": {"S": [2.33], "Cu": [2.4, 2.42, 2.52, 2.55]}, "next_atom_beyond_those_A": 2.84, "Voronoi_volume_A3": 14.3, "Bader_charge_e": 0.21}, "top_over_the_lowest_form_eV": {"r²SCAN": 0.27}}, {"hop": 4, "between_forms": ["B", "C"], "atoms_that_move_A": [["Cu", 2.26]], "Cu_at_the_top": {"height_A": 0.31, "neighbours_A": {"Cu": [2.3, 2.4, 2.55, 2.61, 2.62, 2.77, 2.84], "S": [2.31]}, "next_atom_beyond_those_A": 3.02, "Voronoi_volume_A3": 14.0, "Bader_charge_e": 0.17}, "top_over_its_two_ends_eV": {"r²SCAN": [0.31, 0.25]}, "top_over_the_lowest_form_eV": {"r²SCAN": 0.31}}, {"hop": 5, "between_forms": ["A", "one that isn't listed"], "atoms_that_move_A": [["Cu", 2.31]], "Cu_at_the_top": {"height_A": 0.17, "neighbours_A": {"S": [2.28], "Cu": [2.39, 2.39, 2.44, 2.45, 2.63, 2.85, 2.93, 2.98, 2.99]}, "next_atom_beyond_those_A": 3.31, "Voronoi_volume_A3": 14.3, "Bader_charge_e": 0.14}, "top_over_the_lowest_form_eV": {"r²SCAN": 0.56}}, {"hop": 6, "between_forms": ["F", "G"], "atoms_that_move_A": [["Cu", 2.32], ["S", 1.69], ["Cu", 1.24]], "S_at_the_top": {"height_A": 1.26, "neighbours_A": {"Cu": [2.34, 2.34, 2.35, 2.37, 2.47, 2.47, 2.59, 2.9]}, "next_atom_beyond_those_A": 3.3, "Voronoi_volume_A3": 13.7, "Bader_charge_e": -0.76}, "top_over_its_two_ends_eV": {"r²SCAN": [0.37, 0.18]}, "top_over_the_lowest_form_eV": {"r²SCAN": 0.63}}], "lowest_route_along_[1-10]": {"hops_in_a_repeat": 11, "repeat_A": {"[1-10]": 2.53, "[11-4]": 0.0}, "highest_hop": 4, "migration_barrier_eV": {"r²SCAN": 0.31, "PBEsol": 0.31, "RPBE": 0.26}}, "lowest_route_along_[11-4]": {"hops_in_a_repeat": 20, "repeat_A": {"[1-10]": 2.53, "[11-4]": 7.58}, "highest_hop": 6, "migration_barrier_eV": {"r²SCAN": 0.63, "PBEsol": 0.72, "RPBE": 0.56}}}, {"defect": "S as an interstitial, or on a site beside an interstitial Cu atom", "searched": {"PET-MAD": {"starts": 147, "forms": 41, "paths": 595}, "r²SCAN": {"forms": 6, "paths": 7, "further_tops_looked_at": 25}}, "forms": [{"form": "A", "S": {"height_A": 0.47, "neighbours_A": {"Cu": [2.16, 2.23, 2.23, 2.28, 2.34, 2.35, 2.35, 2.35]}, "next_atom_beyond_those_A": 3.18, "Voronoi_volume_A3": 10.2, "from_the_nearest_Cu_site_A": 1.84, "Bader_charge_e": -0.82}, "over_the_lowest_form_eV": {"r²SCAN": 0.0}}, {"form": "B", "S": {"height_A": 0.6, "neighbours_A": {"Cu": [2.2, 2.25, 2.27, 2.27]}, "next_atom_beyond_those_A": 2.53, "Voronoi_volume_A3": 12.2, "from_the_nearest_Cu_site_A": 0.55, "Bader_charge_e": -0.72}, "Cu_atom_farthest_off_a_site": {"height_A": 0.28, "neighbours_A": {"S": [2.25], "Cu": [2.3, 2.3, 2.33, 2.38, 2.38, 2.51, 2.53]}, "next_atom_beyond_those_A": 2.91, "Voronoi_volume_A3": 11.2, "from_the_nearest_Cu_site_A": 1.73}, "S_to_that_A": 2.25, "host_atoms_well_off_their_sites": 1, "over_the_lowest_form_eV": {"r²SCAN": 0.48}}, {"form": "C", "S": {"height_A": 0.53, "neighbours_A": {"Cu": [2.34, 2.38, 2.39, 2.43, 2.48, 2.53, 2.53, 2.56, 2.56, 2.73]}, "next_atom_beyond_those_A": 3.48, "Voronoi_volume_A3": 11.9, "from_the_nearest_Cu_site_A": 0.08, "Bader_charge_e": -0.8}, "Cu_atom_farthest_off_a_site": {"height_A": 0.5, "neighbours_A": {"Cu": [2.22, 2.23, 2.3, 2.3, 2.34, 2.35, 2.41, 2.43]}, "next_atom_beyond_those_A": 2.81, "Voronoi_volume_A3": 10.5, "from_the_nearest_Cu_site_A": 1.84}, "S_to_that_A": 4.0, "host_atoms_well_off_their_sites": 1, "over_the_lowest_form_eV": {"r²SCAN": 0.61}}, {"form": "D", "S": {"height_A": 0.6, "neighbours_A": {"Cu": [2.33, 2.37, 2.4, 2.42, 2.46, 2.46, 2.51, 2.58, 2.64]}, "next_atom_beyond_those_A": 3.06, "Voronoi_volume_A3": 12.0, "from_the_nearest_Cu_site_A": 0.23, "Bader_charge_e": -0.8}, "Cu_atom_farthest_off_a_site": {"height_A": 0.08, "neighbours_A": {"Cu": [2.3, 2.36, 2.39, 2.4, 2.42, 2.46, 2.62, 2.64, 2.65, 2.7]}, "next_atom_beyond_those_A": 3.05, "Voronoi_volume_A3": 11.8, "from_the_nearest_Cu_site_A": 1.32}, "S_to_that_A": 3.97, "host_atoms_well_off_their_sites": 4, "over_the_lowest_form_eV": {"r²SCAN": 0.86}}], "lowest_form_over_the_lowest_state_of_S_here_eV": {"r²SCAN": 0.33, "PBEsol": 0.3, "RPBE": 0.25}, "main_hops": [{"hop": 1, "between_forms": ["A", "A"], "atoms_that_move_A": [["S", 2.53]], "S_at_the_top": {"height_A": 0.61, "neighbours_A": {"Cu": [2.12, 2.13, 2.23, 2.28, 2.29, 2.39, 2.39]}, "next_atom_beyond_those_A": 3.06, "Voronoi_volume_A3": 10.8, "Bader_charge_e": -0.78}, "top_over_its_two_ends_eV": {"r²SCAN": [0.5, 0.5]}, "top_over_the_lowest_form_eV": {"r²SCAN": 0.5}}, {"hop": 2, "between_forms": ["B", "A"], "atoms_that_move_A": [["S", 1.87], ["Cu", 1.7]], "S_at_the_top": {"height_A": 0.47, "neighbours_A": {"Cu": [2.16, 2.16, 2.28, 2.32, 2.41, 2.54, 2.58]}, "next_atom_beyond_those_A": 2.75, "Voronoi_volume_A3": 11.5, "Bader_charge_e": -0.77}, "top_over_its_two_ends_eV": {"r²SCAN": [0.21, 0.69]}, "top_over_the_lowest_form_eV": {"r²SCAN": 0.69}}, {"hop": 3, "between_forms": ["C", "one that isn't listed"], "atoms_that_move_A": [["Cu", 2.15], ["Cu", 1.82], ["Cu", 1.73]], "Cu_at_the_top": {"height_A": 1.33, "neighbours_A": {"Cu": [2.3, 2.33, 2.34, 2.4, 2.41, 2.46, 2.61, 2.84], "S": [2.72]}, "next_atom_beyond_those_A": 2.99, "Voronoi_volume_A3": 12.2, "Bader_charge_e": 0.04}, "top_over_the_lowest_form_eV": {"r²SCAN": 0.92}}, {"hop": 4, "between_forms": ["D", "one that isn't listed"], "atoms_that_move_A": [["Cu", 1.2], ["Cu", 1.1], ["Cu", 1.08], ["Cu", 1.07], ["Cu", 1.03], ["Cu", 0.85]], "Cu_at_the_top": {"height_A": 0.16, "neighbours_A": {"Cu": [2.36, 2.37, 2.4, 2.41, 2.44, 2.6, 2.64, 2.64, 2.76, 2.92, 2.92]}, "next_atom_beyond_those_A": 2.99, "Voronoi_volume_A3": 12.4, "Bader_charge_e": 0.03}, "top_over_the_lowest_form_eV": {"r²SCAN": 0.97}}, {"hop": 5, "between_forms": ["D", "C"], "atoms_that_move_A": [["Cu", 1.79], ["Cu", 1.21], ["Cu", 1.11]], "Cu_at_the_top": {"height_A": 1.55, "neighbours_A": {"Cu": [2.23, 2.27, 2.37, 2.42, 2.43, 2.44, 2.55, 2.6, 2.74, 2.77, 2.85]}, "next_atom_beyond_those_A": 3.18, "Voronoi_volume_A3": 11.3, "Bader_charge_e": -0.03}, "top_over_its_two_ends_eV": {"r²SCAN": [0.13, 0.38]}, "top_over_the_lowest_form_eV": {"r²SCAN": 0.99}}], "lowest_route_along_[1-10]": {"hops_in_a_repeat": 1, "repeat_A": {"[1-10]": 2.53, "[11-4]": 0.0}, "highest_hop": 1, "migration_barrier_eV": {"r²SCAN": 0.5, "PBEsol": 0.5, "RPBE": 0.41}}, "lowest_route_along_[11-4]": {"hops_in_a_repeat": 12, "repeat_A": {"[1-10]": 2.53, "[11-4]": 7.59}, "highest_hop": 5, "migration_barrier_eV": {"r²SCAN": 0.99, "PBEsol": 1.02, "RPBE": 0.9}}}], "result": {"in the perfect crystal": {"carried_in_r²SCAN_by": "S in place of Cu, with one Cu vacancy", "activation_energy_eV": {"r²SCAN": 1.47, "PBEsol": 1.61, "RPBE": 1.28}}, "along [1-10]": {"carried_in_r²SCAN_by": "S in place of Cu, with one Cu vacancy", "activation_energy_eV": {"r²SCAN": 0.66, "PBEsol": 0.7, "RPBE": 0.55}}, "along [11-4]": {"carried_in_r²SCAN_by": "S in place of Cu, with one Cu vacancy", "activation_energy_eV": {"r²SCAN": 0.99, "PBEsol": 1.11, "RPBE": 0.85}}, "segregation_energy_eV_negative_if_bound": {"r²SCAN": -0.75, "PBEsol": -0.69, "RPBE": -0.6}, "easiest_top_over_the_lowest_state_in_the_perfect_crystal_eV": {"r²SCAN": -0.08, "PBEsol": 0.01, "RPBE": -0.05}, "easiest_direction_less_the_perfect_crystal_eV": {"r²SCAN": -0.81, "PBEsol": -0.92, "RPBE": -0.73}, "agreement": "The methods agree on the sign. In r²SCAN, PBEsol and RPBE the activation energy is lower along the boundary. They span 0.19 eV, or 21% of the largest.", "with_the_segregation_energy_counted": {"about": "That difference plus the segregation energy is the change in the activation energy of the flux of S, while it's dilute and in equilibrium with the perfect crystal. A strongly bound one soon fills its sites, and then gains less.", "easiest_direction_less_the_perfect_crystal_eV": {"r²SCAN": -1.56, "PBEsol": -1.61, "RPBE": -1.34}, "agreement": "The methods agree on the sign. In r²SCAN, PBEsol and RPBE that flux has a lower activation energy along the boundary. They span 0.27 eV, or 17% of the largest."}, "log10_rates": {"about": "The common logarithm of (kT/h) exp(−E/kT), per second, with that activation energy as E. The prefactor is assumed, and entropies and correlation are left out, so it may be off by a few powers of ten.", "at_100_C": {"easiest direction": {"r²SCAN": 4.0, "PBEsol": 3.4, "RPBE": 5.5, "spread": 2.1}, "perfect crystal": {"r²SCAN": -7.0, "PBEsol": -8.9, "RPBE": -4.4, "spread": 4.5}}, "at_400_C": {"easiest direction": {"r²SCAN": 8.2, "PBEsol": 7.9, "RPBE": 9.0, "spread": 1.1}, "perfect crystal": {"r²SCAN": 2.1, "PBEsol": 1.1, "RPBE": 3.6, "spread": 2.5}}}}, "structures": {"of": "S in place of Cu, with one Cu vacancy, at the boundary, relaxed in r²SCAN", "cell_A": [[5.0567, 7.5851, 0.0], [-5.0567, 7.5851, 0.0], [0.0, 0.0, 24.3459]], "boundary_at_z_A": 12.17, "symbols": "Cu Cu Cu Cu Cu Cu Cu Cu Cu Cu Cu Cu Cu Cu Cu Cu Cu Cu Cu Cu Cu Cu Cu Cu Cu Cu Cu Cu Cu Cu Cu Cu Cu Cu Cu Cu Cu Cu Cu Cu Cu Cu Cu Cu Cu Cu Cu Cu Cu Cu Cu Cu Cu Cu Cu Cu Cu Cu Cu Cu Cu Cu Cu Cu Cu Cu Cu Cu Cu Cu Cu Cu Cu Cu Cu Cu Cu Cu Cu Cu Cu Cu Cu Cu Cu Cu Cu Cu Cu Cu Cu Cu Cu Cu Cu Cu Cu Cu Cu Cu Cu Cu Cu Cu Cu Cu Cu Cu Cu Cu Cu Cu Cu Cu Cu Cu Cu Cu Cu Cu Cu Cu Cu Cu Cu Cu Cu Cu Cu Cu Cu Cu Cu Cu Cu Cu Cu Cu Cu Cu Cu Cu Cu Cu Cu Cu Cu Cu Cu Cu Cu Cu Cu Cu Cu Cu Cu Cu S", "lowest_form_A": [[-2.53, 8.45, 0.55], [-1.26, 10.5, 1.05], [-2.53, 12.67, 1.56], [-1.26, 8.88, 22.79], [-2.53, 14.29, 23.3], [-1.26, 12.24, 23.8], [0.0, 0.87, 0.55], [1.26, 2.92, 1.05], [0.0, 5.09, 1.56], [1.26, 1.3, 22.79], [0.0, 6.71, 23.3], [1.26, 4.66, 23.8], [0.0, 8.45, 0.55], [1.26, 10.5, 1.05], [0.0, 12.67, 1.56], [1.26, 8.88, 22.79], [0.0, 14.29, 23.3], [1.26, 12.24, 23.8], [2.53, 8.45, 0.55], [3.79, 10.5, 1.05], [2.53, 12.67, 1.56], [3.79, 8.88, 22.79], [2.53, 14.29, 23.3], [3.79, 12.24, 23.8], [-1.26, 14.73, 2.23], [-2.52, 9.27, 2.87], [-1.26, 11.41, 3.4], [-2.52, 13.5, 4.01], [-1.25, 8.01, 4.64], [-2.51, 10.14, 5.22], [-1.25, 12.25, 5.81], [-2.51, 14.34, 6.42], [-1.24, 8.87, 7.0], [-2.51, 11.0, 7.62], [-1.24, 13.08, 8.23], [-2.5, 15.2, 8.8], [-1.23, 9.74, 9.32], [-2.51, 11.83, 10.14], [-1.23, 13.96, 10.6], [-2.52, 8.52, 11.19], [-2.58, 14.2, 12.7], [-1.31, 12.19, 13.15], [-2.57, 10.02, 13.64], [-1.26, 7.98, 14.39], [-2.55, 13.42, 14.97], [-1.28, 11.32, 15.51], [-2.54, 9.24, 16.11], [-1.28, 14.72, 16.77], [-2.54, 12.59, 17.32], [-1.27, 10.5, 17.92], [-2.54, 8.42, 18.54], [-1.27, 13.89, 19.13], [-2.53, 11.77, 19.7], [-1.27, 9.68, 20.34], [-2.53, 7.6, 20.95], [-1.27, 13.04, 21.47], [-2.53, 10.93, 22.11], [1.27, 7.15, 2.23], [0.01, 1.68, 2.87], [1.27, 3.82, 3.4], [0.01, 5.91, 4.0], [1.28, 0.43, 4.64], [0.02, 2.56, 5.21], [1.28, 4.66, 5.8], [0.03, 6.75, 6.42], [1.29, 1.29, 7.01], [0.02, 3.42, 7.59], [1.31, 5.49, 8.23], [0.03, 7.62, 8.8], [1.27, 2.17, 9.38], [0.06, 4.27, 10.02], [1.28, 6.35, 10.6], [0.09, 0.97, 11.23], [-0.0, 6.64, 12.71], [1.11, 4.41, 12.51], [0.0, 2.44, 13.68], [1.25, 0.4, 14.36], [0.02, 5.86, 15.0], [1.26, 3.74, 15.42], [-0.01, 1.65, 16.13], [1.26, 7.14, 16.76], [0.0, 5.02, 17.33], [1.26, 2.92, 17.9], [-0.01, 0.83, 18.55], [1.26, 6.3, 19.13], [0.0, 4.18, 19.71], [1.26, 2.1, 20.34], [-0.0, 0.01, 20.95], [1.26, 5.46, 21.48], [-0.0, 3.34, 22.12], [1.27, 14.73, 2.23], [0.01, 9.27, 2.87], [1.27, 11.41, 3.39], [0.01, 13.5, 4.01], [1.28, 8.01, 4.63], [0.02, 10.14, 5.2], [1.28, 12.25, 5.79], [0.02, 14.34, 6.43], [1.29, 8.87, 6.98], [0.03, 11.0, 7.58], [1.29, 13.1, 8.2], [0.03, 15.21, 8.82], [1.33, 9.72, 9.32], [0.05, 11.87, 10.0], [1.3, 13.94, 10.62], [0.09, 8.49, 11.18], [1.39, 10.55, 11.63], [-0.03, 14.27, 12.7], [1.27, 12.25, 13.26], [0.03, 10.06, 13.73], [1.26, 7.99, 14.36], [-0.03, 13.45, 15.01], [1.26, 11.33, 15.56], [-0.0, 9.24, 16.14], [1.25, 14.73, 16.77], [-0.01, 12.6, 17.35], [1.26, 10.5, 17.94], [0.0, 8.41, 18.56], [1.26, 13.9, 19.15], [-0.0, 11.77, 19.71], [1.26, 9.68, 20.35], [0.0, 7.59, 20.95], [1.26, 13.04, 21.48], [-0.0, 10.93, 22.12], [3.8, 14.74, 2.23], [2.54, 9.27, 2.86], [3.8, 11.41, 3.39], [2.54, 13.5, 4.0], [3.81, 8.01, 4.64], [2.55, 10.14, 5.2], [3.81, 12.25, 5.79], [2.55, 14.34, 6.42], [3.82, 8.87, 7.0], [2.56, 11.0, 7.56], [3.83, 13.1, 8.2], [2.55, 15.21, 8.82], [3.84, 9.74, 9.35], [2.58, 11.87, 9.96], [3.82, 13.94, 10.6], [2.62, 8.49, 11.2], [3.89, 10.57, 11.64], [2.53, 14.27, 12.71], [3.78, 12.23, 13.27], [2.55, 10.05, 13.73], [3.77, 7.98, 14.36], [2.53, 13.48, 15.05], [3.8, 11.32, 15.57], [2.53, 9.23, 16.15], [3.79, 14.74, 16.79], [2.52, 12.61, 17.36], [3.79, 10.5, 17.94], [2.52, 8.41, 18.56], [3.79, 13.89, 19.14], [2.53, 11.77, 19.72], [3.79, 9.68, 20.35], [2.53, 7.59, 20.95], [3.79, 13.04, 21.48], [2.53, 10.93, 22.12], [-1.29, 10.41, 11.68]], "top_of_the_easiest_route_A": [[-2.53, 8.45, 0.55], [-1.26, 10.5, 1.05], [-2.53, 12.67, 1.56], [-1.26, 8.88, 22.79], [-2.53, 14.29, 23.3], [-1.26, 12.24, 23.8], [0.0, 0.87, 0.55], [1.26, 2.92, 1.05], [0.0, 5.09, 1.56], [1.26, 1.3, 22.79], [0.0, 6.71, 23.3], [1.26, 4.66, 23.8], [0.0, 8.45, 0.55], [1.26, 10.5, 1.05], [0.0, 12.67, 1.56], [1.26, 8.88, 22.79], [0.0, 14.29, 23.3], [1.26, 12.24, 23.8], [2.53, 8.45, 0.55], [3.79, 10.5, 1.05], [2.53, 12.67, 1.56], [3.79, 8.88, 22.79], [2.53, 14.29, 23.3], [3.79, 12.24, 23.8], [-1.27, 14.72, 2.22], [-2.53, 9.25, 2.87], [-1.27, 11.38, 3.39], [-2.54, 13.47, 4.0], [-1.27, 7.97, 4.65], [-2.54, 10.1, 5.22], [-1.28, 12.2, 5.8], [-2.54, 14.29, 6.42], [-1.28, 8.81, 7.02], [-2.57, 10.93, 7.62], [-1.3, 12.99, 8.22], [-2.53, 15.13, 8.79], [-1.33, 9.66, 9.34], [-2.58, 11.72, 10.12], [-1.31, 13.79, 10.61], [-3.4, 9.28, 11.87], [-2.52, 14.23, 12.71], [-1.17, 12.26, 13.07], [-2.46, 10.22, 13.87], [-1.18, 8.06, 14.39], [-2.48, 13.46, 14.96], [-1.19, 11.42, 15.57], [-2.48, 9.3, 16.17], [-1.23, 14.78, 16.75], [-2.49, 12.66, 17.35], [-1.23, 10.56, 17.95], [-2.5, 8.45, 18.55], [-1.24, 13.94, 19.14], [-2.51, 11.81, 19.72], [-1.25, 9.7, 20.35], [-2.51, 7.62, 20.95], [-1.25, 13.06, 21.48], [-2.52, 10.94, 22.12], [1.26, 7.14, 2.22], [-0.0, 1.67, 2.87], [1.26, 3.8, 3.39], [-0.01, 5.88, 4.0], [1.26, 0.39, 4.64], [-0.01, 2.52, 5.2], [1.25, 4.62, 5.8], [-0.0, 6.7, 6.42], [1.25, 1.23, 7.01], [-0.02, 3.36, 7.58], [1.26, 5.43, 8.23], [-0.02, 7.56, 8.81], [1.2, 2.05, 9.38], [0.02, 4.18, 10.01], [1.24, 6.29, 10.6], [-0.22, 0.73, 10.95], [0.06, 6.69, 12.71], [1.17, 4.43, 12.47], [0.07, 2.57, 13.74], [1.32, 0.52, 14.35], [0.07, 5.9, 14.98], [1.3, 3.82, 15.55], [0.03, 1.72, 16.14], [1.31, 7.19, 16.74], [0.04, 5.08, 17.35], [1.3, 2.96, 17.94], [0.03, 0.87, 18.55], [1.29, 6.35, 19.14], [0.02, 4.22, 19.71], [1.28, 2.12, 20.34], [0.02, 0.03, 20.95], [1.28, 5.48, 21.48], [0.01, 3.35, 22.12], [1.26, 14.72, 2.23], [-0.0, 9.25, 2.87], [1.26, 11.38, 3.39], [-0.01, 13.47, 3.99], [1.25, 7.97, 4.63], [-0.02, 10.1, 5.2], [1.25, 12.2, 5.78], [-0.02, 14.28, 6.39], [1.25, 8.82, 6.98], [-0.02, 10.93, 7.58], [1.25, 13.01, 8.21], [-0.02, 15.08, 8.72], [1.24, 9.67, 9.32], [-0.0, 11.77, 10.0], [1.26, 13.84, 10.62], [-0.09, 8.47, 11.16], [1.38, 10.51, 11.65], [0.05, 14.39, 12.69], [1.35, 12.37, 13.14], [0.1, 10.15, 13.75], [1.32, 8.06, 14.35], [0.04, 13.52, 14.97], [1.32, 11.43, 15.52], [0.05, 9.31, 16.14], [1.3, 14.79, 16.75], [0.04, 12.67, 17.35], [1.3, 10.56, 17.92], [0.04, 8.46, 18.55], [1.29, 13.94, 19.14], [0.03, 11.81, 19.72], [1.28, 9.71, 20.34], [0.02, 7.62, 20.95], [1.28, 13.06, 21.48], [0.0, 10.94, 22.12], [3.79, 14.72, 2.23], [2.53, 9.25, 2.86], [3.79, 11.39, 3.39], [2.52, 13.47, 4.0], [3.78, 7.97, 4.62], [2.52, 10.11, 5.19], [3.78, 12.21, 5.78], [2.51, 14.29, 6.43], [3.78, 8.82, 6.97], [2.51, 10.95, 7.55], [3.79, 13.03, 8.21], [2.51, 15.12, 8.86], [3.74, 9.69, 9.29], [2.55, 11.79, 9.98], [3.81, 13.83, 10.62], [2.43, 8.43, 11.14], [3.93, 10.42, 11.65], [2.59, 14.53, 12.59], [3.8, 12.31, 13.12], [2.6, 10.15, 13.74], [3.82, 8.06, 14.36], [2.59, 13.57, 14.96], [3.84, 11.42, 15.53], [2.57, 9.31, 16.14], [3.84, 14.78, 16.77], [2.57, 12.67, 17.33], [3.82, 10.56, 17.93], [2.56, 8.46, 18.55], [3.82, 13.93, 19.14], [2.55, 11.81, 19.71], [3.81, 9.71, 20.34], [2.54, 7.62, 20.95], [3.8, 13.06, 21.48], [2.54, 10.94, 22.12], [-1.36, 10.35, 11.71]]}, "notes_on_the_results": {"doubts": ["For S as an interstitial, or on a site beside an interstitial Cu atom, at the boundary: at its highest point along [11-4] the two sides have sheared by 0.4 Å, which one defect couldn't do to a wide boundary, so that barrier may depend on the cell's width."]}, "run_times": ["search for forms and paths on the learned potential PET-MAD, 20 runs (107 to 161 atoms): 2 to 5,277 s each on 8 vCPUs (AMD EPYC, Intel Xeon).", "search for forms and paths on the learned potential PET-MAD, 2 runs (159 to 161 atoms): 2,596 to 5,134 s each on 16 vCPUs (AMD EPYC).", "r²SCAN relaxations of forms, paths and saddles in the DFT code, 48 runs (159 to 161 atoms): 105 to 2,143 s each on 16 vCPUs (AMD EPYC, Intel Xeon).", "r²SCAN single point, with a search for lower electronic states, in the DFT code, 26 runs (107 to 161 atoms): 30 to 69 s each on one H200.", "PBEsol stresses of the perfect crystal, for its lattice, in the DFT code (1 atoms): 4 s on 16 vCPUs (AMD EPYC).", "PBEsol single point, with a search for lower electronic states, in the DFT code, 10 runs (159 to 161 atoms): 22 to 34 s each on one H200.", "RPBE stresses of the perfect crystal, for its lattice, in the DFT code (1 atoms): 5 s on 16 vCPUs (AMD EPYC).", "RPBE single point, with a search for lower electronic states, in the DFT code, 10 runs (159 to 161 atoms): 23 to 34 s each on one H200.", "r²SCAN single point, with a search for lower electronic states, in the DFT code, 2 runs (108 to 160 atoms): 371 to 700 s each on 16 vCPUs (AMD EPYC).", "PBEsol single point, with a search for lower electronic states, in the DFT code (160 atoms): 460 s on 16 vCPUs (AMD EPYC).", "RPBE single point, with a search for lower electronic states, in the DFT code (160 atoms): 468 s on 16 vCPUs (AMD EPYC).", "r²SCAN relaxations of forms, paths and saddles in the DFT code, 4 runs (107 to 108 atoms): 102 to 197 s each on 8 vCPUs (AMD EPYC).", "PBEsol single point, with a search for lower electronic states, in the DFT code, 4 runs (107 to 108 atoms): 311 to 346 s each on 8 vCPUs (AMD EPYC).", "RPBE single point, with a search for lower electronic states, in the DFT code, 4 runs (107 to 108 atoms): 335 to 354 s each on 8 vCPUs (AMD EPYC).", "r²SCAN single point, with a search for lower electronic states, in the DFT code (107 atoms): 41 s on one H100."]}